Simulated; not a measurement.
{"series": "Pt clusters on Ta(110)", "what_changes": "the number of atoms", "about": "These values are gathered from the members' own records, and the series may have further members that aren't given here. A pair of members is compared in the methods that have both. The methods disagree on it if two put it in opposite orders, each by more than any stated margin, and it's otherwise too close to tell if one is within that margin. Signs are counted likewise. A percentage is null where the mean size is within the margin. Agreement between methods doesn't show that they're right.", "quantities": [{"quantity": "binding of the last atom, against a lone adatom, in eV", "methods_and_checks": ["Slab DFT in our DFT code, on the lowest flat and heaped clusters that a search with learned potentials and DFT found. Each semilocal method relaxed those, and any hybrid's or VASP's values are single points. A positive binding is a gain. One that breaks or much stretches a bond of the slab counts as reacted, and is used only where no other was found, or where most clusters react. A cluster is heaped if an atom sits on top of others, or stands over 1.2 Å above one and clearly further from the slab, so an upright one counts. Any other is called flat, and can be tilted, puckered or even three-dimensional. Either may be a saddle. This method missed our own marks against measurements. In r²SCAN+rVV10, dimers' binding on metals had a median error of 47% (0.09 eV; always guessing the measured median gives 34%), too strong in 6 of 14, with the right sign in 10 of 11 changes over 0.1 eV. Lone atoms' binding, nearly all on metals, had a median error of 26% (0.53 eV; always guessing the measured median gives 15%), too strong in 21 of 26, with the right sign in 48 of 62 changes over 0.1 eV. Whether the flat cluster of six is the lower gave the observed wetting in 50 of 59 pairs, and wrongly said 'wets' in 9 and 'does not wet' in 0, while guessing that metals alone are wetted gets 50. No nitride, silica or passivated face was among these. The search can miss a form's lowest cluster, and the slab, its mesh or a sheet's cell can be too small. A search of twice the effort from another seed, on 25 random pairs whose surface mostly stays intact, ended over 0.1 eV lower for 8 of 129 structures and as much higher for 1 (by at most 1.2 eV, or 11% of that one's binding against free atoms). It found 6 forms that the first hadn't, and missed 3. With a denser mesh (and a metal one layer thicker) or a wider sheet, the binding per atom of 12 clusters of four against free atoms moved by at most 0.09 eV (2%). Heaped less flat moved by at most 0.11 eV (10% of its mean size), but for one case whose new search missed the lowest heap, by 2.0 eV."], "members": [{"member": "2 atoms", "note": "Its own record lists doubts.", "r²SCAN+rVV10": -0.13, "RPBE": -0.18, "PBEsol": -0.08}, {"member": "3 atoms", "note": "Its own record lists doubts.", "r²SCAN+rVV10": -0.03, "RPBE": -0.11, "PBEsol": 0.04}, {"member": "4 atoms", "note": "Its own record lists doubts.", "r²SCAN+rVV10": 0.03, "RPBE": -0.06, "PBEsol": 0.1}, {"member": "5 atoms", "note": "Its own record lists doubts.", "r²SCAN+rVV10": 0.02, "RPBE": -0.07, "PBEsol": 0.08}, {"member": "6 atoms", "note": "Its own record lists doubts.", "r²SCAN+rVV10": 0.03, "RPBE": -0.06, "PBEsol": 0.09}], "agreement": {"margin": 0.05, "all methods": {"on_each_member's_sign": {"agree": 1, "disagree": 3, "too_close_to_tell": 1}, "on_each_pair's_order": {"agree": 4, "disagree": 0, "too_close_to_tell": 6}}, "RPBE against r²SCAN+rVV10": {"on_each_member's_sign": {"agree": 1, "disagree": 0, "too_close_to_tell": 4}, "on_each_pair's_order": {"agree": 4, "disagree": 0, "too_close_to_tell": 6}, "mean_difference": -0.08, "mean_absolute_difference_as_percent_of_the_mean_size": null, "mean_absolute_difference_in_changes_between_members_as_percent_of_their_mean_size": 23.7}, "PBEsol against r²SCAN+rVV10": {"on_each_member's_sign": {"agree": 1, "disagree": 0, "too_close_to_tell": 4}, "on_each_pair's_order": {"agree": 5, "disagree": 0, "too_close_to_tell": 5}, "mean_difference": 0.062, "mean_absolute_difference_as_percent_of_the_mean_size": null, "mean_absolute_difference_in_changes_between_members_as_percent_of_their_mean_size": 13.2}}}, {"quantity": "energy per atom over the bulk metal, in eV", "methods_and_checks": ["Slab DFT in our DFT code, on the lowest flat and heaped clusters that a search with learned potentials and DFT found. Each semilocal method relaxed those, and any hybrid's or VASP's values are single points. A positive binding is a gain. One that breaks or much stretches a bond of the slab counts as reacted, and is used only where no other was found, or where most clusters react. A cluster is heaped if an atom sits on top of others, or stands over 1.2 Å above one and clearly further from the slab, so an upright one counts. Any other is called flat, and can be tilted, puckered or even three-dimensional. Either may be a saddle. This method missed our own marks against measurements. In r²SCAN+rVV10, dimers' binding on metals had a median error of 47% (0.09 eV; always guessing the measured median gives 34%), too strong in 6 of 14, with the right sign in 10 of 11 changes over 0.1 eV. Lone atoms' binding, nearly all on metals, had a median error of 26% (0.53 eV; always guessing the measured median gives 15%), too strong in 21 of 26, with the right sign in 48 of 62 changes over 0.1 eV. Whether the flat cluster of six is the lower gave the observed wetting in 50 of 59 pairs, and wrongly said 'wets' in 9 and 'does not wet' in 0, while guessing that metals alone are wetted gets 50. No nitride, silica or passivated face was among these. The search can miss a form's lowest cluster, and the slab, its mesh or a sheet's cell can be too small. A search of twice the effort from another seed, on 25 random pairs whose surface mostly stays intact, ended over 0.1 eV lower for 8 of 129 structures and as much higher for 1 (by at most 1.2 eV, or 11% of that one's binding against free atoms). It found 6 forms that the first hadn't, and missed 3. With a denser mesh (and a metal one layer thicker) or a wider sheet, the binding per atom of 12 clusters of four against free atoms moved by at most 0.09 eV (2%). Heaped less flat moved by at most 0.11 eV (10% of its mean size), but for one case whose new search missed the lowest heap, by 2.0 eV."], "members": [{"member": "2 atoms", "note": "Its own record lists doubts.", "r²SCAN+rVV10": -1.4, "RPBE": -1.6, "PBEsol": -1.21}, {"member": "3 atoms", "note": "Its own record lists doubts.", "r²SCAN+rVV10": -1.41, "RPBE": -1.59, "PBEsol": -1.23}, {"member": "4 atoms", "note": "Its own record lists doubts.", "r²SCAN+rVV10": -1.43, "RPBE": -1.6, "PBEsol": -1.26}, {"member": "5 atoms", "note": "Its own record lists doubts.", "r²SCAN+rVV10": -1.44, "RPBE": -1.61, "PBEsol": -1.27}, {"member": "6 atoms", "note": "Its own record lists doubts.", "r²SCAN+rVV10": -1.45, "RPBE": -1.61, "PBEsol": -1.28}], "agreement": {"margin": 0.04, "all methods": {"on_each_member's_sign": {"agree": 5, "disagree": 0}, "on_each_pair's_order": {"agree": 0, "disagree": 0, "too_close_to_tell": 10}}, "RPBE against r²SCAN+rVV10": {"on_each_member's_sign": {"agree": 5, "disagree": 0}, "on_each_pair's_order": {"agree": 0, "disagree": 0, "too_close_to_tell": 10}, "mean_difference": -0.176, "mean_absolute_difference_as_percent_of_the_mean_size": 12.3, "mean_absolute_difference_in_changes_between_members_as_percent_of_their_mean_size": null}, "PBEsol against r²SCAN+rVV10": {"on_each_member's_sign": {"agree": 5, "disagree": 0}, "on_each_pair's_order": {"agree": 1, "disagree": 0, "too_close_to_tell": 9}, "mean_difference": 0.176, "mean_absolute_difference_as_percent_of_the_mean_size": 12.3, "mean_absolute_difference_in_changes_between_members_as_percent_of_their_mean_size": null}}}]}